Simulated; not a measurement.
{"material": "P6₃/mmc Tm(0001) on R-3m RbHoO₂(0001)", "family": "metals on semiconductors and insulators", "design": {"substrate": "RbHoO2", "film": "Tm", "fit": 1}, "method": "One abrupt interface between two stoichiometric slabs in vacuum, at 0 K, with the film strained to the substrate. Indices are on the axes of each space group's standard setting. Each crystal was relaxed beforehand in r²SCAN+rVV10 in VASP. The learned potential PET-MAD ranked its faces and endings, and with D3 chose the arrangement, and but for magnetic metals and some other magnets set the film's thinning and inner displacements and each slab's far face, which DFT holds as they are. r²SCAN+rVV10 in our DFT code (PAW, 480 eV, dipole correction) relaxed up to 6 Å on each side of the interface, and the same atoms of each slab alone, for up to three pairs of endings. The values are those of the pair with the highest work of separation less the cost of its two cuts, which is the potential's less what the bare slabs gain in DFT. Band edges are those of the unstrained bulk crystals in HSE06, plus any spin–orbit shift from r²SCAN in VASP, lined up by the atoms' potentials in each slab's middle, and followed to the interface along any field there.", "check_against_measurements": {"summary": "The barriers were compared with published measurements on 249 pairs, whatever face was measured and with a pair's two barriers related by its measured gap, and were 0.45 eV off for electrons and 0.53 for holes (root mean square), with the largest misses on wide gaps. Their differences between two substrates under one metal beat predicting none, though for electrons only narrowly without the gaps of over 5 eV, but those between two metals on one substrate didn't: they were 0.44 eV off against 0.38, though 70% of those measured at 0.2 eV or more had the right sign. The works were compared with those of 62 pairs, mostly from liquid drops on ceramics or glass and then raised by 28% (the median by which the solid metals' calculated surface energies exceed their liquids' measured surface tensions), and were 0.76 J/m² too high on average, most of all on nitrides, SiC and diamond, and their differences were worse than predicting none (1.04 against 0.54 J/m²). The dipole is unchecked. Where two metals' barriers were calculated to differ by 0.65 eV or more, the measured difference was typically a third of that, so a ranking of metals is the calculation's, and may not hold in real contacts. The 25 electron barriers that were calculated at 0.6 eV or less, with 1.5 eV or more for holes, were 0.5 eV too low on average. About a fifth of the library was added after this comparison: most of its magnets, ordered alloys and semimetals, every crystal of over 24 atoms, and those with Pr, Nd or a noble gas. Eleven electron barriers with those metals, seven of them Cr's, were then 0.77 eV off, or 0.43 without Cr on BN, which was 2.2 eV too low. Three more were stopped unfinished.", "properties": {"electron barrier": {"bar": "missed, with an error in a change of substrate of 0.63 eV, against a bar of 0.40 and 1.31 for predicting no change", "least_change_taken_as_resolved": "0.65 eV"}, "hole barrier": {"bar": "missed, with an error in a change of substrate of 0.80 eV, against a bar of 0.40 and 1.71 for predicting no change", "least_change_taken_as_resolved": "0.8 eV"}}, "failed": {"a barrier's change between two metals on one substrate": "an error of 0.44 eV, against a bar of 0.40 and 0.38 for predicting no change", "work of separation": "an error in a change of 1.04 J/m², against a bar of 0.45 and 0.54 for predicting no change"}}, "known_limit": "Against measurements of liquid metals on crystals with a gap, this method's works of separation did worse than predicting no change. They are those of ideal, clean faces, and can be many times the measured ones, above all on diamond, SiC and nitrides. Where our DFT code holds a lanthanide's 4f shell in the core, it uses pslibrary's PAW files with an added f projector. That projector was set by agreement with VASP, so a repeat in VASP isn't wholly independent.", "warnings": ["The 4f electrons of Ho and Tm are held in the core, as for a trivalent atom, by pslibrary's PAW files with an added f projector that was set by agreement with VASP.", "Nothing tests how far the two crystals would react in time, or whether this interface could be grown. Other faces, endings or oxygen contents can give very different values."], "caution": "Some of these results are doubtful; see the notes after them.", "substrate": {"formula": "RbHoO2", "space_group": "R-3m", "lattice_lengths_A": [3.446, 3.446, 19.424], "face": "(0001)", "cells_in_the_ending": 2, "outer_planes_before_relaxing": "Rb, O₂ at 2.1 Å", "on_the_relaxed_bare_face": "each element's outermost atom lies at a depth of 0.0 Å for Rb, 1.8 Å for O and 2.9 Å for Ho", "hse06_gap_eV": 5.06, "r2scan_rvv10_gap_without_spin_orbit_coupling_eV": 4.07, "spin_orbit_coupling_included": true, "bare_ionisation_energy_eV": 2.21, "bare_electron_affinity_eV": -2.85}, "film": {"formula": "Tm", "space_group": "P6_3/mmc", "lattice_lengths_A": [3.548, 3.548, 5.491], "face": "(0001)", "cells_in_the_ending": 1, "outer_planes_before_relaxing": "Tm, Tm at 2.7 Å", "note": "The lattice lengths are the unstrained crystal's, and the bare levels the strained film's.", "bare_work_function_eV": 3.57}, "fit": "2 cells of Tm(0001) on 2 of RbHoO₂(0001), with [11-20] along [11-20], in 20.6 Å² and 34 atoms; the film is strained by −2.9% and −2.9% in the plane and +2.6% along its normal", "values": {"electron_barrier_eV": 4.38, "hole_barrier_eV": 0.69, "work_of_separation_J_per_m2": 0.31, "shortest_distance_across_A": 4.62, "interface_dipole_eV": 2.04}, "standard_errors": {}, "definitions": {"electron_barrier_eV": "The substrate's conduction edge less the Fermi level.", "hole_barrier_eV": "The Fermi level less the substrate's valence edge.", "work_of_separation_J_per_m2": "The energy to part the interface into two relaxed slabs, with the film still strained.", "shortest_distance_across_A": "The shortest distance between an atom of the substrate and one of the film.", "interface_dipole_eV": "How far joining raises the film's levels against the substrate's, from where a common vacuum level puts them."}, "search": ["the learned potential PET-MAD, with D3's dispersion, relaxed 32 placings, and has a work of separation of 0.44 J/m² for this one", "RbHoO₂(0001) is made neutral by a partly filled outer plane, and ends, before relaxing and in 2 cells of its face, in Rb, O₂ at 2.1 Å", "Tm ends, before relaxing and in one cell of its face, in Tm, Tm at 2.7 Å", "the potential has no spin, and was given Y in place of Ho and Y in place of Tm"], "other_endings": [], "bonding": "shortest distance across 4.62 Å (Tm–Rb, the film's atom first); contacts within 1.17 times their covalent radii and 0.7 Å of both atoms' shortest: Tm–Rb 9.7 per nm² at 4.62–4.63 Å", "structure": {"cell_A": [[-1.723, 2.984, 0.0], [-5.168, -2.984, 0.0], [0.0, 0.0, 48.0]], "symbols": "Rb O O Ho Ho O O Rb Rb O O Ho Ho O O Rb Rb O O Ho Ho O O Rb Tm Tm Tm Tm Tm Tm Tm Tm Tm Tm", "substrate_atoms": 24, "positions_from_the_learned_potential_A": [[-3.57, -0.08, 6.63], [-5.13, -0.97, 8.57], [-1.79, -1.03, 8.47], [-1.72, 1.0, 9.57], [-3.46, -2.0, 9.71], [-3.43, 0.02, 10.84], [-0.04, -0.02, 10.79], [-1.72, -0.99, 12.89], [-5.17, -0.99, 12.89], [-3.45, -1.99, 14.99], [-1.72, 0.99, 14.99], [-5.17, -2.98, 16.13], [-3.45, 0.0, 16.13], [-1.72, -0.99, 17.26], [-5.17, -0.99, 17.26], [-1.72, 0.99, 19.36], [-3.45, -1.99, 19.36], [-3.47, -0.01, 21.36], [-5.14, -2.96, 21.41], [-5.18, -1.0, 22.67], [-3.44, 1.99, 22.52], [-1.77, 0.97, 23.63], [-5.11, 1.03, 23.73], [-3.32, 0.08, 25.65], [-4.11, 1.58, 41.37], [-2.38, 0.59, 38.52], [-4.11, 1.59, 35.54], [-2.38, 0.6, 32.59], [-4.11, 1.59, 29.79], [-5.83, -1.41, 41.37], [-5.83, 0.59, 38.52], [-5.83, -1.4, 35.54], [-5.84, 0.59, 32.56], [-5.83, -1.4, 29.63]], "relaxed_positions_A": [[-3.57, -0.08, 6.63], [-5.13, -0.97, 8.57], [-1.79, -1.03, 8.47], [-1.72, 1.0, 9.57], [-3.46, -2.0, 9.71], [-3.43, 0.02, 10.84], [-0.04, -0.02, 10.79], [-1.72, -0.99, 12.89], [-5.17, -0.99, 12.89], [-3.45, -1.99, 14.99], [-1.72, 0.99, 14.99], [-5.17, -2.98, 16.13], [-3.45, 0.0, 16.13], [-1.72, -0.99, 17.26], [-5.17, -0.99, 17.26], [-1.72, 0.99, 19.36], [-3.45, -1.99, 19.36], [-3.47, -0.01, 21.42], [-5.13, -2.96, 21.48], [-5.18, -1.0, 22.68], [-3.44, 1.99, 22.53], [-1.77, 0.97, 23.64], [-5.1, 1.03, 23.74], [-3.33, 0.07, 25.62], [-4.11, 1.58, 41.15], [-2.38, 0.59, 38.3], [-4.11, 1.59, 35.32], [-2.38, 0.59, 32.58], [-4.12, 1.58, 29.91], [-5.83, -1.41, 41.15], [-5.83, 0.59, 38.3], [-5.83, -1.4, 35.32], [-5.84, 0.59, 32.5], [-5.85, -1.41, 29.63]], "largest_force_eV_per_A": 0.032}, "notes_on_the_results": {"warnings": ["Alone, the slab of RbHoO₂ has states deep in its gap, as a face that isn't fully reconstructed does. Its bare levels, the dipole and the work may therefore be far from a real surface's, and so may the line-up where the crystals hardly bond."]}, "run_times": ["structure search with the learned potential PET-MAD and D3 (34 atoms): 60 s on 16 vCPUs (AMD EPYC).", "r²SCAN+rVV10 potentials and edges of a bulk crystal in our DFT code (4 atoms): 5 s on 16 vCPUs (AMD EPYC).", "HSE06 band edges of a bulk crystal in our DFT code (4 atoms): 18 s on 16 vCPUs (AMD EPYC).", "r²SCAN+rVV10 relaxation of a slab in our DFT code (34 atoms): 945 s on 16 vCPUs (AMD EPYC).", "r²SCAN+rVV10 single point of a slab in our DFT code (34 atoms): 468 s on 16 vCPUs (Intel Xeon).", "r²SCAN+rVV10 relaxation of a slab in our DFT code, 2 runs (10 to 24 atoms): 22 to 34 s each on 16 vCPUs (AMD EPYC).", "r²SCAN+rVV10 single point of a slab in our DFT code, 2 runs (10 to 24 atoms): 28 to 32 s each on 16 vCPUs (AMD EPYC, Intel Xeon)."]}